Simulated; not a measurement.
{"property": "how strain changes a point defect's energies", "host": "rutile SnO2", "formula": "SnO2", "defect": "N on a site of O paired with Sb on a site of Sn", "symbol": "N_O–Sb_Sn", "method": "Plane-wave PAW DFT, in a supercell of 120 sites with one k-point away from Γ, Gaussian smearing of 0.01 eV and no symmetry, at 0 K and without vibrations, dispersion or spin–orbit coupling. Each charge starts from its own lowest site, structure and spin, which a search of many sites, rebonded shapes and random moves had found in r²SCAN and HSE06, without strain and with an older build. HSE06 relaxed the atoms to 0.005 eV/Å without strain, and to 0.01 at each strain of the series. DD-r²SCAN and r²SCAN each moved the atoms again, without strain. Each method has its own lattice and elastic constants, and its cutoff's middle is 510 eV in HSE06, 570 eV in DD-r²SCAN and 570 eV in r²SCAN. DD-r²SCAN is a dielectric-dependent global hybrid on r²SCAN, whose 24.3% of exact exchange is the inverse of r²SCAN's optical permittivity. G₀W₀ gives only the slope of the host's gap, on r²SCAN's orbitals and lattice and among 4×4×4 k-points, and warned that its gap or screening isn't converged. Each relaxed cell was searched for lower electronic states, with an open shell's net spin held. A strained one starts from the unstrained structure and magnetic order, so another form may come lower under strain. Dipoles come from the stress less the perfect supercell's, averaged over the defect's own symmetry. Charged formation energies have Kumagai and Oba's correction, with r²SCAN's static permittivity and its slope in the strain. Their dipoles take the band edge's own slope, in place of the program's estimated offset.", "known_error": "Against measurements, and as a share of their mean size, HSE06 missed the volumes of 12 dopants in Si, Ge, GaAs and diamond by 20% on average, the pressure shifts of 16 levels in Si, Ge, GaAs and InP by 19%, and the traceless dipoles of 6 defects in Si and diamond by 26%, with every clear sign right. Most of those levels' shifts are largely the band's own. No other host was checked, and so no oxide or nitride.", "definitions": "Strain and stress are positive in tension. The conventional cell's a lies along x and its b in the plane of x and y, and tensors are listed as xx, yy, zz, yz, xz and xy. The elastic dipole is minus the formation energy's slope in the strain, with the atoms' chemical potentials fixed. The relaxation volume is that energy's slope in the pressure, where 1 Å³ is 6.24 meV/GPa. It's the crystal's change of volume at a fixed number of sites. An atom's listed neighbours are only its nearest, and may leave out bonds that are over about a tenth longer. A charged defect's values depend on where its electrons go, and have the Fermi level tied to the valence band's top unless they name the conduction band. Where a strain splits either edge, dipoles and slopes take its mean, while the series takes the highest valence state and the lowest conduction one. Under biaxial strain the crystal is a film on the named plane with a free face, and under uniaxial stress a bar along the named direction with free sides, both by linear elasticity. The values hold only for the printed form and its copies under the host's symmetry. Any form on an unlike site or along an unlike bond wasn't strained, though it can lie close in energy and have slopes of the other sign.", "notes": ["By the search it can also take the charge +6, at which it wasn't strained.", "All the methods share a supercell and k-point that needn't have the host's symmetry. Where an unpaired electron has nearly equal orbitals to choose from, that can pick one or turn the dipole."], "host_crystal": {"space_group": "P4_2/mnm", "a_b_c_Å": {"HSE06": [4.755, 4.755, 3.188], "DD-r²SCAN": [4.721, 4.721, 3.172], "r²SCAN": [4.76, 4.76, 3.201]}, "volume_per_atom_Å3": {"HSE06": 12.01, "DD-r²SCAN": 11.78, "r²SCAN": 12.08}, "bulk_modulus_GPa": {"HSE06": 206, "DD-r²SCAN": 227, "r²SCAN": 203}, "elastic_constants_in_HSE06_GPa": {"C11": 259, "C12": 173, "C13": 155, "C33": 454, "C44": 101, "C66": 206}, "band_gap_eV": {"HSE06": 2.94, "DD-r²SCAN": 4.32, "r²SCAN": 1.78}, "gap_under_pressure_meV_per_GPa": {"HSE06": 55.0, "DD-r²SCAN": 53.7, "r²SCAN": 53.5, "G₀W₀": 69.0}, "dipole_to_add_per_unit_charge_for_the_conduction_band_in_HSE06_eV": [10.5, 10.5, 15.2, 0.0, 0.0, 0.0]}, "states": [{"charge": 1, "net_spin_μB": 1, "structure_in_HSE06": {"point_group_within_0.04_Å": "m", "in_words": "One Sb has 5 O at 1.98 to 2.00 Å and 1 N at 2.06 Å, and lies on a site of Sn, which in the perfect crystal has 6 neighbours at a mean 2.06 Å. One N has 1 Sb at 2.06 Å and 2 Sn at 2.13 to 2.14 Å, and lies on a site of O, which in the perfect crystal has 3 neighbours at a mean 2.06 Å. The largest moments, in μB, are 0.81 on N.", "nearest_atoms_Å": ["Sb 0.47 0.47 -0.78", "N -0.47 -0.47 0.78", "O 1.36 1.37 -2.31", "O -0.96 1.86 -0.76", "O 1.87 -0.96 -0.76", "O -0.44 -0.45 -2.31", "O 1.38 1.38 0.76", "Sn -1.98 -1.98 0.83", "Sn 0.47 0.47 2.45"]}, "Bader_charges_and_volumes_in_HSE06": "Sb +3.05 e and 9.2 Å³; N -1.10 e and 13.5 Å³; the perfect host's O -1.32 e and 13.1 Å³; the perfect host's Sn +2.64 e and 9.8 Å³", "elastic_dipole_eV": {"HSE06": [-0.2, -0.2, 0.1, -0.1, -0.1, 3.8], "DD-r²SCAN": [-0.2, -0.2, 0.1, -0.1, -0.1, 4.0], "r²SCAN": [-0.1, -0.1, 0.3, -0.1, -0.1, 3.5]}, "relaxation_volume_Å3": {"HSE06": -0.1, "DD-r²SCAN": -0.1, "r²SCAN": 0.0}, "relaxation_volume_with_the_Fermi_level_at_the_conduction_band_Å3": {"HSE06": 8.7, "DD-r²SCAN": 8.5, "r²SCAN": 8.5}, "slopes_of_the_formation_energy": {"meV_per_%_of_biaxial_strain": {"(0 0 1)": {"HSE06": 4, "DD-r²SCAN": 5, "r²SCAN": 5}}, "meV_per_%_of_strain_under_uniaxial_stress": {"[1 0 0]": {"HSE06": 1, "DD-r²SCAN": 1, "r²SCAN": 1}}}}, {"charge": 0, "net_spin_μB": 0, "structure_in_HSE06": {"point_group_within_0.1_Å": "m", "in_words": "One N has 1 Sb at 1.96 Å and 2 Sn at 2.03 to 2.04 Å, and lies on a site of O, which in the perfect crystal has 3 neighbours at a mean 2.06 Å. One Sb has 1 N at 1.96 Å and 5 O at 2.02 to 2.03 Å, and lies on a site of Sn, which in the perfect crystal has 6 neighbours at a mean 2.06 Å.", "nearest_atoms_Å": ["N 0.44 -0.44 -0.76", "Sb -0.44 0.44 0.76", "O -1.36 1.36 2.30", "Sn 1.88 -1.88 -0.79", "O -1.93 -0.94 0.82", "O 0.44 -0.44 2.35", "O 0.94 1.93 0.82", "O -1.41 1.41 -0.73", "Sn -0.44 0.44 -2.37"]}, "Bader_charges_and_volumes_in_HSE06": "N -1.60 e and 14.3 Å³; Sb +3.02 e and 9.3 Å³", "elastic_dipole_eV": {"HSE06": [-0.5, -0.5, -1.1, 0.0, 0.0, -0.6], "DD-r²SCAN": [-0.6, -0.6, -1.2, 0.0, 0.0, -0.6], "r²SCAN": [-0.3, -0.3, -0.8, 0.0, 0.0, -0.6]}, "relaxation_volume_Å3": {"HSE06": -0.5, "DD-r²SCAN": -0.5, "r²SCAN": -0.3}, "slopes_of_the_formation_energy": {"meV_per_%_of_biaxial_strain": {"(0 0 1)": {"HSE06": 3, "DD-r²SCAN": 5, "r²SCAN": 1}}, "meV_per_%_of_strain_under_uniaxial_stress": {"[1 0 0]": {"HSE06": 1, "DD-r²SCAN": 1, "r²SCAN": 0}}}}], "levels": [{"transition": "(+1/0)", "above_the_valence_band_eV": {"HSE06": 1.77, "DD-r²SCAN": 2.47, "r²SCAN": 0.95}, "growth_of_its_distance_from_the_valence_band_meV_per_GPa": {"HSE06": -2, "DD-r²SCAN": -2, "r²SCAN": -2}, "growth_of_its_distance_from_the_conduction_band_meV_per_GPa": {"HSE06": 58, "DD-r²SCAN": 56, "r²SCAN": 55}}], "agreement_of_the_methods": "Each of the defect's volumes and slopes has 3 methods. Of the 2 that aren't close to zero, they agree on every sign, and their range is a median 3% of the largest size.", "series_in_HSE06": {"hydrostatic_pressure": {"volume_change_%": [-1.5, 0.0, 1.5], "pressure_GPa": [3.22, 0.0, -2.96], "band_gap_eV": [3.117, 2.944, 2.778], "charge_+1": {"change_in_formation_energy_meV": [-2, 0, 0], "the_same_at_the_conduction_band_meV": [171, 0, -166], "mean_distance_from_Sb_to_its_5_nearest_O_Å": [1.988, 1.997, 2.005], "mean_distance_from_N_to_its_1_nearest_Sb_Å": [2.052, 2.061, 2.069]}, "charge_0": {"change_in_formation_energy_meV": [-10, 0, 9], "mean_distance_from_N_to_its_1_nearest_Sb_Å": [1.951, 1.958, 1.965], "mean_distance_from_Sb_to_its_1_nearest_N_Å": [1.951, 1.958, 1.965]}, "(+1/0)_above_the_valence_band_eV": [1.758, 1.767, 1.775]}, "biaxial_strain_on_(0 0 1)": {"strain_%": [-2.0, -1.0, 0.0, 1.0, 2.0], "stress_GPa": [-6.99, -3.38, 0.0, 3.14, 6.02], "volume_change_per_unit_strain": 1.32, "band_gap_eV": [3.184, 3.058, 2.944, 2.844, 2.76], "rise_of_the_valence_top_beyond_its_mean_slope_meV": [-8, -2, 0, -2, -9], "charge_+1": {"change_in_formation_energy_meV": [-11, -4, 0, 1, -2], "the_same_at_the_conduction_band_meV": [229, 110, 0, -99, -186], "mean_distance_from_Sb_to_its_5_nearest_O_Å": [1.983, 1.99, 1.997, 2.004, 2.01], "mean_distance_from_N_to_its_1_nearest_Sb_Å": [2.056, 2.058, 2.061, 2.063, 2.064]}, "charge_0": {"change_in_formation_energy_meV": [-10, -4, 0, 2, 2], "mean_distance_from_N_to_its_1_nearest_Sb_Å": [1.955, 1.956, 1.958, 1.959, 1.96], "mean_distance_from_Sb_to_its_1_nearest_N_Å": [1.955, 1.956, 1.958, 1.959, 1.96]}, "(+1/0)_above_the_valence_band_eV": [1.768, 1.767, 1.767, 1.768, 1.771]}, "uniaxial_stress_along_[1 0 0]": {"strain_%": [-1.0, 0.0, 1.0], "stress_GPa": [-1.34, 0.0, 1.36], "volume_change_per_unit_strain": 0.27, "band_gap_eV": [2.968, 2.944, 2.923], "charge_+1": {"change_in_formation_energy_meV": [-3, 0, -2], "the_same_at_the_conduction_band_meV": [21, 0, -23], "mean_distance_from_Sb_to_its_5_nearest_O_Å": [1.995, 1.997, 1.998], "mean_distance_from_N_to_its_1_nearest_Sb_Å": [2.06, 2.061, 2.061]}, "charge_0": {"change_in_formation_energy_meV": [0, 0, 1], "mean_distance_from_N_to_its_1_nearest_Sb_Å": [1.958, 1.958, 1.958], "mean_distance_from_Sb_to_its_1_nearest_N_Å": [1.958, 1.958, 1.958]}, "(+1/0)_above_the_valence_band_eV": [1.77, 1.767, 1.77]}}, "run_times": ["HSE06 relaxation and search for lower states of the perfect supercell, in the DFT code (120 atoms): 27 s on one H200.", "HSE06 relaxation and search for lower states, in the DFT code, 2 runs (120 atoms): 24 to 25 s each on one H100.", "HSE06 relaxations and searches for lower states under strain of the perfect supercell, in the DFT code, 2 runs (120 atoms): 42 to 43 s each on one H200.", "HSE06 relaxations and searches for lower states under strain of the perfect supercell, in the DFT code (120 atoms): 67 s on one H100.", "HSE06 relaxations and searches for lower states under strain, in the DFT code, 2 runs (120 atoms): 136 to 193 s each on one H100.", "DD-r²SCAN relaxation and search for lower states of the perfect supercell, in the DFT code (120 atoms): 31 s on one H200.", "DD-r²SCAN relaxation and search for lower states, in the DFT code, 2 runs (120 atoms): 33 to 37 s each on one H100.", "r²SCAN relaxation and search for lower states of the perfect supercell, in the DFT code (120 atoms): 69 s on 8 vCPUs (AMD EPYC).", "r²SCAN relaxation and search for lower states, in the DFT code, 2 runs (120 atoms): 100 to 240 s each on 8 vCPUs (AMD EPYC 9755)."]}